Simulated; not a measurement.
{"series": "Ordered monolayers: R–NH₂ → RNH₂*; bare Pd(111); 5.09 molecules per nm²", "what_changes": "the tail", "about": "These values are gathered from the members' own records, and the series may have further members that aren't given here. A pair of members is compared in the methods that have both. The methods disagree on it if two put it in opposite orders, each by more than any stated margin, and it's otherwise too close to tell if one is within that margin. Signs are counted likewise. A percentage is null where the mean size is within the margin. Agreement between methods doesn't show that they're right.", "quantities": [{"quantity": "the energy of the equation, per molecule, in eV", "methods_and_checks": ["Plane-wave PAW DFT in VASP 6.6.1, at 0 K with no vibrations. rev-vdW-DF2 relaxed the structures, and r²SCAN+rVV10, optB88-vdW and BEEF-vdW are single points on those. These calculations missed our marks against measured monolayers, as their changes of work function are off by 69 to 87%, mostly too negative, and their energies are unchecked. A second, harder search of 55 random layers found a packing over 0.1 eV lower for 3 of them, by up to 0.3 eV (16%). It moved their changes of work function, which depend strongly on the packing, by about 0.14 eV (12%) on average, and by up to 1.6 eV."], "members": [{"member": "R = butyl", "rev-vdW-DF2": -1.1, "r²SCAN+rVV10": -1.22, "optB88-vdW": -1.23, "BEEF-vdW": -0.61}, {"member": "R = phenyl", "note": "This layer is overcrowded: in rev-vdW-DF2 that of 4.36 per nm², at -1.27 eV a molecule, is lower even per area. Not every molecule has a bond to the face, going by distances. A ring has leant over, and binds the metal through its own carbons, so its values are unlike an upright layer's, which in BEEF-vdW is often the lower.", "rev-vdW-DF2": -1.06, "r²SCAN+rVV10": -1.22, "optB88-vdW": -1.13, "BEEF-vdW": -0.46}, {"member": "R = octyl", "rev-vdW-DF2": -1.39, "r²SCAN+rVV10": -1.52, "optB88-vdW": -1.66, "BEEF-vdW": -0.81}, {"member": "R = dodecyl", "rev-vdW-DF2": -1.69, "r²SCAN+rVV10": -1.83, "optB88-vdW": -2.11, "BEEF-vdW": -0.98}, {"member": "R = octadecyl", "rev-vdW-DF2": -2.15, "r²SCAN+rVV10": -2.31, "optB88-vdW": -2.78, "BEEF-vdW": -1.26}], "agreement": {"margin": 0.1, "all methods": {"on_each_member's_sign": {"agree": 5, "disagree": 0}, "on_each_pair's_order": {"agree": 9, "disagree": 0, "too_close_to_tell": 1}}, "r²SCAN+rVV10 against rev-vdW-DF2": {"on_each_member's_sign": {"agree": 5, "disagree": 0}, "on_each_pair's_order": {"agree": 9, "disagree": 0, "too_close_to_tell": 1}, "mean_difference": -0.142, "mean_absolute_difference_as_percent_of_the_mean_size": 9.6, "mean_absolute_difference_in_changes_between_members_as_percent_of_their_mean_size": 4.0}, "optB88-vdW against rev-vdW-DF2": {"on_each_member's_sign": {"agree": 5, "disagree": 0}, "on_each_pair's_order": {"agree": 9, "disagree": 0, "too_close_to_tell": 1}, "mean_difference": -0.304, "mean_absolute_difference_as_percent_of_the_mean_size": 20.6, "mean_absolute_difference_in_changes_between_members_as_percent_of_their_mean_size": 50.9}, "BEEF-vdW against rev-vdW-DF2": {"on_each_member's_sign": {"agree": 5, "disagree": 0}, "on_each_pair's_order": {"agree": 9, "disagree": 0, "too_close_to_tell": 1}, "mean_difference": 0.654, "mean_absolute_difference_as_percent_of_the_mean_size": 44.2, "mean_absolute_difference_in_changes_between_members_as_percent_of_their_mean_size": 33.6}}}, {"quantity": "the change of work function, in eV", "methods_and_checks": ["Plane-wave PAW DFT in VASP 6.6.1, at 0 K with no vibrations. rev-vdW-DF2 relaxed the structures, and r²SCAN+rVV10, optB88-vdW and BEEF-vdW are single points on those. These calculations missed our marks against measured monolayers, as their changes of work function are off by 69 to 87%, mostly too negative, and their energies are unchecked. A second, harder search of 55 random layers found a packing over 0.1 eV lower for 3 of them, by up to 0.3 eV (16%). It moved their changes of work function, which depend strongly on the packing, by about 0.14 eV (12%) on average, and by up to 1.6 eV."], "members": [{"member": "R = butyl", "rev-vdW-DF2": -3.18, "r²SCAN+rVV10": -3.18, "optB88-vdW": -3.17, "BEEF-vdW": -3.08}, {"member": "R = phenyl", "note": "This layer is overcrowded: in rev-vdW-DF2 that of 4.36 per nm², at -1.27 eV a molecule, is lower even per area. Not every molecule has a bond to the face, going by distances. A ring has leant over, and binds the metal through its own carbons, so its values are unlike an upright layer's, which in BEEF-vdW is often the lower.", "rev-vdW-DF2": -1.59, "r²SCAN+rVV10": -1.54, "optB88-vdW": -1.55, "BEEF-vdW": -1.42}, {"member": "R = octyl", "rev-vdW-DF2": -3.24, "r²SCAN+rVV10": -3.25, "optB88-vdW": -3.24, "BEEF-vdW": -3.14}, {"member": "R = dodecyl", "rev-vdW-DF2": -3.23, "r²SCAN+rVV10": -3.24, "optB88-vdW": -3.24, "BEEF-vdW": -3.13}, {"member": "R = octadecyl", "rev-vdW-DF2": -3.26, "r²SCAN+rVV10": -3.26, "optB88-vdW": -3.27, "BEEF-vdW": -3.16}], "agreement": {"margin": 0.3, "all methods": {"on_each_member's_sign": {"agree": 5, "disagree": 0}, "on_each_pair's_order": {"agree": 4, "disagree": 0, "too_close_to_tell": 6}}, "r²SCAN+rVV10 against rev-vdW-DF2": {"on_each_member's_sign": {"agree": 5, "disagree": 0}, "on_each_pair's_order": {"agree": 4, "disagree": 0, "too_close_to_tell": 6}, "mean_difference": 0.006, "mean_absolute_difference_as_percent_of_the_mean_size": 0.5, "mean_absolute_difference_in_changes_between_members_as_percent_of_their_mean_size": 3.8}, "optB88-vdW against rev-vdW-DF2": {"on_each_member's_sign": {"agree": 5, "disagree": 0}, "on_each_pair's_order": {"agree": 4, "disagree": 0, "too_close_to_tell": 6}, "mean_difference": 0.006, "mean_absolute_difference_as_percent_of_the_mean_size": 0.5, "mean_absolute_difference_in_changes_between_members_as_percent_of_their_mean_size": 3.5}, "BEEF-vdW against rev-vdW-DF2": {"on_each_member's_sign": {"agree": 5, "disagree": 0}, "on_each_pair's_order": {"agree": 4, "disagree": 0, "too_close_to_tell": 6}, "mean_difference": 0.114, "mean_absolute_difference_as_percent_of_the_mean_size": 3.9, "mean_absolute_difference_in_changes_between_members_as_percent_of_their_mean_size": 4.1}}}]}